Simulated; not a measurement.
{"property": "nucleation of a metal on a surface: a small cluster, flat against heaped", "metal": "Al", "atoms": 6, "substrate": "hydroxylated monoclinic HfO₂(-111), with 2.3 terminal OH and 2.3 bridging OH per nm²", "series": ["Al clusters on hydroxylated monoclinic HfO₂(-111), with 2.3 terminal OH and 2.3 bridging OH per nm², by the number of atoms", "Clusters of 6 atoms on hydroxylated monoclinic HfO₂(-111), with 2.3 terminal OH and 2.3 bridging OH per nm², by the metal", "Clusters of 6 Al atoms, by the substrate"], "slab": "The slab was cut from the bulk crystal, with 3 trilayers, of which the lowest is held. Water was split on it, at places that were sought with the learned potential PET-MAD and ranked in r²SCAN+rVV10. Its back has the same ending, which is held too. Its cell has 126 atoms. A terminal OH can lean over to bridge two Hf at almost no change of energy, so an adsorbate can move it. On the like face of ZrO₂ every OH is bridging.", "method": "Plane-wave PAW DFT, with a dipole correction, a 2×2 k-mesh and 0.03 eV of Gaussian smearing, from which the energies are extrapolated to none. r²SCAN+rVV10 (cutoff 570 eV) chose the structures. PBEsol (510 eV) and rev-vdW-DF2 (510 eV) relaxed those again wherever they give a value, with no wider search. All are on r²SCAN+rVV10's lattice. HSE06+D3(BJ) (510 eV) gives single points on r²SCAN+rVV10's structures. In the DFT code each final energy had a search for lower electronic states with collinear spins, which doesn't try every magnetic order. There is no spin–orbit, zero-point or thermal term, and no vibrations were calculated. The free atom is in each method's lowest state, which needn't be the real atom's.", "search": "The learned potentials PET-MAD-S v1.6.0 and PET-OMat-S v1.0.0 (with D3) and a third one relaxed 590 random, grown and altered starts, and any that split or came within 4.3 Å of its periodic image was dropped. r²SCAN+rVV10 at 450 eV on a 1×1 k-mesh shifted off Γ began to relax 25 of their low structures, and went on with 8, of which 5 had the full settings. A potential also chose some of the relaxations' steps, but every structure here ends on DFT's own forces (at most 0.06 eV/Å, or 0.08 in the other relaxed methods).", "definitions": "A cluster is heaped if an atom sits on top of others, or stands over 1.2 Å above one and clearly further from the slab, so an upright one counts. Any other is called flat, and can be tilted, puckered or even three-dimensional. Either may be a saddle. One under which a bond of the slab has parted counts apart, as reacted. Reactions, alloying and defects weren't searched for. But for their difference, the energies are of the lower of flat and heaped, and a positive binding is a gain.", "known_errors": "This method missed our own marks against measurements. In r²SCAN+rVV10, dimers' binding on metals had a median error of 47% (0.09 eV; always guessing the measured median gives 34%), too strong in 6 of 14, with the right sign in 10 of 11 changes over 0.1 eV. Lone atoms' binding, nearly all on metals, had a median error of 26% (0.53 eV; always guessing the measured median gives 15%), too strong in 21 of 26, with the right sign in 48 of 62 changes over 0.1 eV. Whether the flat cluster of six is the lower gave the observed wetting in 50 of 59 pairs, and wrongly said 'wets' in 9 and 'does not wet' in 0, while guessing that metals alone are wetted gets 50. No nitride, silica or passivated face was among these. A search of twice the effort from another seed, on 25 random pairs of this sort, ended over 0.1 eV lower for 8 of 129 structures and as much higher for 1 (by at most 1.2 eV, or 11% of that one's binding against free atoms). It found 6 forms that the first hadn't, and missed 3. With a denser mesh (and a metal one layer thicker) or a wider sheet, the binding per atom of 12 clusters of four against free atoms moved by at most 0.09 eV (2%). Heaped less flat moved by at most 0.11 eV (10% of its mean size), but for one case whose new search missed the lowest heap, by 2.0 eV.", "doubts": ["Some of these results are doubtful; see the notes after them."], "note": "Its flat form's atoms differ in height by 0.9 Å, so that form isn't a level layer.", "energies_eV": {"heaped less flat, for the whole cluster (positive if flat is lower)": {"r²SCAN+rVV10": -0.65, "PBEsol": -0.39, "rev-vdW-DF2": -0.48, "HSE06+D3(BJ)": -0.61}, "binding per atom, against lone adatoms": {"r²SCAN+rVV10": 0.4, "PBEsol": 0.55, "rev-vdW-DF2": 0.4, "HSE06+D3(BJ)": 0.45}, "binding of the last atom, against a lone adatom": {"r²SCAN+rVV10": 0.66, "PBEsol": 0.97, "rev-vdW-DF2": 0.67}, "energy per atom over the bulk metal": {"r²SCAN+rVV10": 0.9, "PBEsol": 0.95, "rev-vdW-DF2": 0.81}, "binding per atom, against free atoms": {"r²SCAN+rVV10": 2.84, "PBEsol": 2.86, "rev-vdW-DF2": 2.54, "HSE06+D3(BJ)": 2.84}, "binding against two clusters, of 4 and 2 atoms": {"r²SCAN+rVV10": 1.39, "PBEsol": 1.44, "rev-vdW-DF2": 1.23, "HSE06+D3(BJ)": 1.31}, "binding against two clusters, of 3 and 3 atoms": {"r²SCAN+rVV10": 1.49, "PBEsol": 1.72, "rev-vdW-DF2": 1.4}}, "agreement_on_the_sign": {"heaped less flat, for the whole cluster (positive if flat is lower)": "all 4 methods agree", "binding per atom, against lone adatoms": "all 4 methods agree"}, "reacted_over_the_lowest_intact_in_r²SCAN+rVV10_eV": -0.82, "structures_in_r²SCAN+rVV10": {"surface_cell_ang": [[11.87, 0.0], [-4.94, 11.03]], "flat": {"shape": "three-dimensional", "raised_atoms": 0, "distances_between_neighbours_ang": [2.5, 2.6, 2.62, 2.62, 2.65, 2.66, 2.75, 2.79, 2.79], "each_atom's_nearest_in_the_slab_ang": ["O 1.90, O 1.90", "O 2.03", "O 1.83, O 1.98", "O 1.88, O 2.07", "Hf 2.93, O 3.04", "O 2.20, H 2.38"], "heights_over_the_clean_slab's_highest_atom_but_H_ang": [0.42, 1.23, 0.38, 0.56, 1.25, 0.8], "largest_move_of_a_slab_atom_but_H_ang": 1.01, "atoms'_Hirshfeld_moments_muB": [0.0, 0.0, 0.0, 0.0, 0.0, 0.0], "moment_of_the_cell_muB": 0.0, "highest_filled_and_lowest_empty_level_on_the_mesh_from_the_vacuum_eV": [-3.71, -2.92], "binding_within_the_cluster_lifted_off_and_frozen_eV": 11.17, "binding_of_that_frozen_cluster_to_the_slab_eV": 5.23, "distance_to_its_periodic_image_ang": 5.4, "atoms_from_its_middle_ang": ["Al -1.16 -1.81 -0.36", "Al 1.26 -0.68 0.46", "Al 1.13 -3.16 -0.39", "Al 1.12 2.02 -0.21", "Al -1.09 0.54 0.48", "Al -1.26 3.09 0.02"], "nearest_slab_atoms_ang": ["O 2.30 -4.55 -0.60", "O 2.93 2.24 -0.64", "O -2.98 -2.21 -0.67", "O -1.00 -1.72 -2.25", "O 1.42 -3.03 -2.34", "O 1.94 -0.44 -1.44", "O 1.17 1.93 -2.27", "O -1.25 2.26 -2.02", "H 2.57 0.27 -1.28", "H -3.50 3.44 -0.71", "H -3.51 -1.77 0.01", "H 3.65 2.19 -0.01", "H 2.60 -5.29 -0.03", "Hf -0.23 0.34 -2.31", "Hf -0.70 -3.78 -2.61", "Hf 0.02 3.84 -2.56", "Hf -3.09 -1.18 -2.68", "O -4.10 3.07 -1.41", "Hf 2.52 -4.90 -2.73", "O 0.53 -5.48 -2.63", "Hf 3.17 2.46 -2.79"]}, "heaped": {"shape": "three-dimensional", "raised_atoms": 2, "distances_between_neighbours_ang": [2.47, 2.53, 2.55, 2.59, 2.6, 2.61, 2.62, 2.77, 3.18, 3.44], "each_atom's_nearest_in_the_slab_ang": ["O 2.37, H 2.47", "O 3.20, H 3.29", "O 1.84, O 1.85", "O 1.91, O 1.94", "O 2.04", "O 3.76"], "heights_over_the_clean_slab's_highest_atom_but_H_ang": [1.34, 2.21, 0.52, 0.28, 0.71, 2.14], "largest_move_of_a_slab_atom_but_H_ang": 0.51, "atoms'_Hirshfeld_moments_muB": [0.0, 0.0, 0.0, 0.0, 0.0, 0.0], "moment_of_the_cell_muB": 0.0, "highest_filled_and_lowest_empty_level_on_the_mesh_from_the_vacuum_eV": [-4.19, -3.24], "binding_within_the_cluster_lifted_off_and_frozen_eV": 11.3, "binding_of_that_frozen_cluster_to_the_slab_eV": 5.76, "distance_to_its_periodic_image_ang": 6.4, "atoms_from_its_middle_ang": ["Al -0.70 2.01 0.14", "Al 1.00 0.34 1.01", "Al -2.52 0.35 -0.68", "Al 0.47 -1.34 -0.92", "Al 3.00 -0.33 -0.49", "Al -1.25 -1.03 0.94"], "nearest_slab_atoms_ang": ["O -4.29 0.59 -1.10", "O -2.29 0.34 -2.52", "O 1.04 -3.15 -1.16", "O 0.20 -1.11 -2.83", "O 3.23 0.73 -2.22", "O 0.52 1.65 -1.86", "H 1.90 -3.22 -0.71", "H 1.08 2.44 -1.52", "H -5.06 0.52 -0.52", "Hf 4.29 -1.35 -2.72", "Hf 1.40 -2.91 -3.26", "Hf -1.29 2.41 -2.77", "Hf -1.84 -1.73 -3.03", "Hf -4.36 0.78 -3.23", "Hf 1.46 0.55 -3.39", "O -0.64 -3.47 -3.16", "O 1.73 3.81 -1.26"]}, "reacted": {"shape": "three-dimensional", "distances_between_neighbours_ang": [2.5, 2.54, 2.56, 2.61, 2.61, 2.62, 2.88, 3.03, 3.09, 3.17, 3.41], "each_atom's_nearest_in_the_slab_ang": ["H 1.59", "O 1.75, O 1.89", "O 1.99", "H 3.86", "O 2.07", "O 1.82, O 2.03"], "heights_over_the_clean_slab's_highest_atom_but_H_ang": [1.76, 0.42, 1.26, 2.34, 0.78, 0.47], "slab_bonds_parted": {"H–O": 1}, "largest_move_of_a_slab_atom_but_H_ang": 0.52, "atoms'_Hirshfeld_moments_muB": [0.0, 0.0, 0.0, 0.0, 0.0, 0.0], "moment_of_the_cell_muB": 0.0, "highest_filled_and_lowest_empty_level_on_the_mesh_from_the_vacuum_eV": [-4.44, -3.55], "distance_to_its_periodic_image_ang": 8.2, "atoms_from_its_middle_ang": ["Al -0.38 2.45 0.59", "Al -1.54 0.53 -0.75", "Al 1.79 1.30 0.08", "Al -0.31 -0.59 1.17", "Al -1.01 -2.58 -0.39", "Al 1.45 -1.11 -0.70"], "nearest_slab_atoms_ang": ["H -1.20 3.11 1.78", "O -3.20 0.66 -1.30", "O 2.51 -2.54 -1.08", "O -0.89 0.81 -2.51", "O 1.92 2.08 -1.74", "O 1.59 -0.62 -2.66", "O -1.76 -2.65 -2.32", "H 2.40 2.98 -1.47", "H 3.36 -2.67 -0.64", "H -4.03 -0.86 -1.43", "Hf -3.06 1.24 -3.17", "Hf -0.48 -1.17 -3.08", "Hf -0.62 -4.54 -2.71", "Hf 2.68 -2.48 -3.22", "O 0.66 -2.98 -3.16", "Hf -0.02 2.87 -2.65"]}}, "states_in_HSE06+D3(BJ)": {"flat": {"moment_of_the_cell_muB": 0.0, "highest_filled_and_lowest_empty_level_on_the_mesh_from_the_vacuum_eV": [-3.77, -2.59]}, "heaped": {"moment_of_the_cell_muB": 0.0, "highest_filled_and_lowest_empty_level_on_the_mesh_from_the_vacuum_eV": [-4.26, -3.03]}, "clean slab": {"band_edges_from_the_vacuum_on_a_2x2_mesh_through_Gamma_eV": [-7.74, -1.76]}, "D3's_part_of_heaped_less_flat_which_can_jump_with_coordination_eV": 0.18}, "lone_adatom": {"binding_against_the_free_atom_eV": {"r²SCAN+rVV10": 2.44, "PBEsol": 2.31, "rev-vdW-DF2": 2.14, "HSE06+D3(BJ)": 2.39}, "in_r²SCAN+rVV10": {"each_atom's_nearest_in_the_slab_ang": ["O 1.92, O 1.94"], "heights_over_the_clean_slab's_highest_atom_but_H_ang": [0.53], "largest_move_of_a_slab_atom_but_H_ang": 0.5, "bader_charge_e": 0.71, "atoms'_Hirshfeld_moments_muB": [0.3], "moment_of_the_cell_muB": 1.0, "highest_filled_and_lowest_empty_level_on_the_mesh_from_the_vacuum_eV": [-3.63, -2.5]}}, "free_atom's_unpaired_electrons": {"r²SCAN+rVV10": 1.0, "PBEsol": 1.0, "rev-vdW-DF2": 1.0, "HSE06+D3(BJ)": 1.0}, "bulk_metal_cohesive_energy_eV": {"r²SCAN+rVV10": 3.74, "PBEsol": 3.81, "rev-vdW-DF2": 3.35}, "clean_slab_in_r²SCAN+rVV10": {"band_edges_from_the_vacuum_on_a_2x2_mesh_through_Gamma_eV": [-7.01, -2.15]}, "other_runs": "Those of the lone adatom, the clean slab and the other references are in this pair's record of two atoms, and each smaller cluster's in its own.", "notes_on_the_results": {"doubts": ["With 2, 3 and 6 Al a reacted structure lies lower in r²SCAN+rVV10, so the intact ones that the energies use are only metastable."]}, "run_times": ["relaxations with a learned potential, and not DFT, 5 runs (132 atoms): 2 to 41 s each on one shared H100.", "search for a cluster's structures on the learned potential PET-MAD-S v1.6.0 (132 atoms): 2,372 s on 8 vCPUs (AMD EPYC).", "search for a cluster's structures on the learned potential PET-OMat-S v1.0.0 (132 atoms): 1,808 s on 8 vCPUs (AMD EPYC).", "r²SCAN+rVV10 points of a first look at a cluster, in the DFT code, 10 runs (132 atoms): 177 to 729 s each on 8 vCPUs (AMD EPYC, Intel Xeon).", "r²SCAN+rVV10 points of a first look at a cluster (first steps chosen on PET-MAD-S v1.6.0, corrected to them), in the DFT code, 8 runs (132 atoms): 321 to 1,273 s each on 8 vCPUs (AMD EPYC, Intel Xeon).", "r²SCAN+rVV10 points of a first look at a cluster (first steps chosen on PET-OMat-S v1.0.0, corrected to them), in the DFT code, 7 runs (132 atoms): 353 to 1,479 s each on 8 vCPUs (AMD EPYC, Intel Xeon).", "r²SCAN+rVV10 points that relax a cluster (first steps chosen on PET-OMat-S v1.0.0, corrected to them), in the DFT code, 2 runs (132 atoms): 325 to 496 s each on 8 vCPUs (AMD EPYC, Intel Xeon).", "r²SCAN+rVV10 points that relax a cluster, in the DFT code, 4 runs (132 atoms): 104 to 421 s each on 8 vCPUs (AMD EPYC, Intel Xeon).", "r²SCAN+rVV10 points that relax a cluster (first steps chosen on PET-MAD-S v1.6.0, corrected to them), in the DFT code, 2 runs (132 atoms): 365 to 528 s each on 8 vCPUs (AMD EPYC, Intel Xeon).", "r²SCAN+rVV10 points that relax a cluster, with the search for lower states (first steps chosen on PET-OMat-S v1.0.0, corrected to them), in the DFT code (132 atoms): 1,129 s on 16 vCPUs (AMD EPYC).", "r²SCAN+rVV10 points that relax a cluster, with the search for lower states, in the DFT code, 4 runs (132 atoms): 1,352 to 4,070 s each on 16 vCPUs (AMD EPYC, Intel Xeon).", "PBEsol points that relax a cluster, with the search for lower states (first steps chosen on PET-OMat-S v1.0.0, corrected to them), in the DFT code (132 atoms): 414 s on 16 vCPUs (AMD EPYC).", "rev-vdW-DF2 points that relax a cluster, with the search for lower states (first steps chosen on PET-OMat-S v1.0.0, corrected to them), in the DFT code (132 atoms): 597 s on 16 vCPUs (AMD EPYC).", "HSE06+D3(BJ) single point, with no result as it ran out of memory, 2 runs: 2,041 to 3,222 s each on 32 vCPUs (AMD EPYC, AMD EPYC 9755).", "HSE06+D3(BJ) single point of a cluster on its slab, with the search for lower states, in the DFT code, 2 runs (132 atoms): 112 to 120 s each on one H100.", "r²SCAN+rVV10 single points of a cluster lifted off its slab, with the search for lower states, in the DFT code, 2 runs (6 atoms): 220 to 341 s each on 8 vCPUs (AMD EPYC 9755, Intel Xeon).", "PBEsol points that relax a cluster, with the search for lower states, in the DFT code (132 atoms): 618 s on 16 vCPUs (AMD EPYC).", "rev-vdW-DF2 points that relax a cluster, with the search for lower states, in the DFT code (132 atoms): 866 s on 16 vCPUs (AMD EPYC)."]}